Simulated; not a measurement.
{"series": "Pairs of Li on a site of Ga with a defect between the sites in wurtzite GaN, at the charge 0", "what_changes": "the partner", "about": "These values are gathered from the members' own records, and the series may have further members that aren't given here. A pair of members is compared in the methods that have both. The methods disagree on it if two put it in opposite orders, each by more than any stated margin, and it's otherwise too close to tell if one is within that margin. Signs are counted likewise. A percentage is null where the mean size is within the margin. Agreement between methods doesn't show that they're right.", "quantities": [{"quantity": "the relaxation volume, in Å³", "methods_and_checks": ["Plane-wave PAW DFT, from supercells' stresses, with each method on its own lattice. Against measurements, and as a share of their mean size, HSE06 missed the volumes of 12 dopants in Si, Ge, GaAs and diamond by 20% on average, the pressure shifts of 16 levels in Si, Ge, GaAs and InP by 19%, and the traceless dipoles of 6 defects in Si and diamond by 26%, with every clear sign right. Most of those levels' shifts are largely the band's own. No other host was checked, and so no oxide or nitride."], "members": [{"member": "an interstitial H", "HSE06": 4.9, "DD-r²SCAN": 4.9, "HSEsol": 4.5}, {"member": "an interstitial Li", "HSE06": 5.7, "DD-r²SCAN": 5.7, "HSEsol": 5.5}], "agreement": {"margin": 0.7, "all methods": {"on_each_member's_sign": {"agree": 2, "disagree": 0}, "on_each_pair's_order": {"agree": 1, "disagree": 0}}, "DD-r²SCAN against HSE06": {"on_each_member's_sign": {"agree": 2, "disagree": 0}, "on_each_pair's_order": {"agree": 1, "disagree": 0}, "mean_difference": 0.0, "mean_absolute_difference_as_percent_of_the_mean_size": 0.0, "mean_absolute_difference_in_changes_between_members_as_percent_of_their_mean_size": 0.0}, "HSEsol against HSE06": {"on_each_member's_sign": {"agree": 2, "disagree": 0}, "on_each_pair's_order": {"agree": 1, "disagree": 0}, "mean_difference": -0.3, "mean_absolute_difference_as_percent_of_the_mean_size": 5.7, "mean_absolute_difference_in_changes_between_members_as_percent_of_their_mean_size": 25.0}}}]}